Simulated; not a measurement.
{"formula": "Ti6GeBi2", "space_group": "P-62m", "property": "magnetic ground state among collinear orders", "method": {"name": "r²SCAN", "program": "dft", "known_error": "On metals with no moment on V to Ni or in an f shell in our tests, it told rightly whether a magnet has a net moment or is an antiferromagnet in 4 of 7, gave moments to 7 of 18 that have no magnetic order, and made weak magnets' moments several times too large. Its competing phases and elements may have used any of our builds. Put on one zero, their energies agreed within 0.13 meV per atom in nine of ten, but about one magnetic run in fifty ended in another state."}, "notes": ["The values leave out spin–orbit coupling."], "structure": {"cell": {"a": 7.191, "c": 3.779}, "sites": [["Ti", "3f", 0.3804, 0, 0], ["Ti", "3g", 0.7655, 0, 0.5], ["Ge", "1a", 0, 0, 0], ["Bi", "2d", "1/3", "2/3", 0.5]], "relaxed_in": "r²SCAN", "starting_structure": "a guess, made by putting other elements into another crystal's structure, and relaxing or resizing it with learned potentials"}, "values": {"magnetic_order": "none", "kind_of_order_is_decided_in_this_method": true, "net_moment_μB_per_formula_unit": 0.0}, "ground_state": {"method": "r²SCAN", "program": "dft", "energy_above_hull_meV_per_atom": 12}, "notes_on_the_results": {"notes": ["No lower state came from starting with parallel or opposed spins."]}}